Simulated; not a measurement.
{"material": "R-3c Ni₃C(10-14) on Cmcm InBr(010)", "family": "metals on semiconductors and insulators", "design": {"substrate": "InBr", "film": "Ni3C", "fit": 1}, "method": "One abrupt interface between two stoichiometric slabs in vacuum, at 0 K, with the film strained to the substrate. Indices are on the axes of each space group's standard setting. Each crystal was relaxed beforehand in r²SCAN+rVV10 in VASP. The learned potential PET-MAD ranked its faces and endings, and with D3 chose the arrangement, and but for magnetic metals and some other magnets set the film's thinning and inner displacements and each slab's far face, which DFT holds as they are. r²SCAN+rVV10 in our DFT code (PAW, 480 eV, dipole correction) relaxed up to 6 Å on each side of the interface, and the same atoms of each slab alone, for up to three pairs of endings. The values are those of the pair with the highest work of separation less the cost of its two cuts, which is the potential's less what the bare slabs gain in DFT. Band edges are those of the unstrained bulk crystals in HSE06, plus any spin–orbit shift from r²SCAN in VASP, lined up by the atoms' potentials in each slab's middle, and followed to the interface along any field there.", "check_against_measurements": {"summary": "The barriers were compared with published measurements on 249 pairs, whatever face was measured and with a pair's two barriers related by its measured gap, and were 0.45 eV off for electrons and 0.53 for holes (root mean square), with the largest misses on wide gaps. Their differences between two substrates under one metal beat predicting none, though for electrons only narrowly without the gaps of over 5 eV, but those between two metals on one substrate didn't: they were 0.44 eV off against 0.38, though 70% of those measured at 0.2 eV or more had the right sign. The works were compared with those of 62 pairs, mostly from liquid drops on ceramics or glass and then raised by 28% (the median by which the solid metals' calculated surface energies exceed their liquids' measured surface tensions), and were 0.76 J/m² too high on average, most of all on nitrides, SiC and diamond, and their differences were worse than predicting none (1.04 against 0.54 J/m²). The dipole is unchecked. Where two metals' barriers were calculated to differ by 0.65 eV or more, the measured difference was typically a third of that, so a ranking of metals is the calculation's, and may not hold in real contacts. The 25 electron barriers that were calculated at 0.6 eV or less, with 1.5 eV or more for holes, were 0.5 eV too low on average. About a fifth of the library was added after this comparison: most of its magnets, ordered alloys and semimetals, every crystal of over 24 atoms, and those with Pr, Nd or a noble gas. Eleven electron barriers with those metals, seven of them Cr's, were then 0.77 eV off, or 0.43 without Cr on BN, which was 2.2 eV too low. Three more were stopped unfinished.", "properties": {"electron barrier": {"bar": "missed, with an error in a change of substrate of 0.63 eV, against a bar of 0.40 and 1.31 for predicting no change", "least_change_taken_as_resolved": "0.65 eV"}, "hole barrier": {"bar": "missed, with an error in a change of substrate of 0.80 eV, against a bar of 0.40 and 1.71 for predicting no change", "least_change_taken_as_resolved": "0.8 eV"}}, "failed": {"a barrier's change between two metals on one substrate": "an error of 0.44 eV, against a bar of 0.40 and 0.38 for predicting no change", "work of separation": "an error in a change of 1.04 J/m², against a bar of 0.45 and 0.54 for predicting no change"}}, "known_limit": "Against measurements of liquid metals on crystals with a gap, this method's works of separation did worse than predicting no change. They are those of ideal, clean faces, and can be many times the measured ones, above all on diamond, SiC and nitrides. Our DFT code often warns that a k-mesh, which is shifted off Γ, lacks the crystal's symmetry. For 107 bulk crystals with that warning, the HSE06 gaps were within 0.1 eV of VASP's. Its effect on the slabs is untested.", "warnings": ["Nothing tests how far the two crystals would react in time, or whether this interface could be grown. Other faces, endings or oxygen contents can give very different values."], "caution": "Some of these results are doubtful; see the notes after them.", "substrate": {"formula": "InBr", "space_group": "Cmcm", "lattice_lengths_A": [4.499, 12.216, 4.54], "face": "(010)", "cells_in_the_ending": 1, "outer_planes_before_relaxing": "In, Br at 0.6 Å, Br at 3.0 Å", "on_the_relaxed_bare_face": "each element's outermost atom lies at a depth of 0.0 Å for In and 0.6 Å for Br", "hse06_gap_eV": 1.31, "r2scan_rvv10_gap_without_spin_orbit_coupling_eV": 1.1, "spin_orbit_coupling_included": true, "bare_ionisation_energy_eV": 4.47, "bare_electron_affinity_eV": 3.16}, "film": {"formula": "Ni3C", "space_group": "R-3c", "lattice_lengths_A": [4.548, 4.548, 12.779], "face": "(10-14)", "cells_in_the_ending": 1, "outer_planes_before_relaxing": "Ni₂, Ni₂ at 0.9 Å, Ni₂C₂ at 1.7 Å, Ni₂ at 2.5 Å", "on_the_relaxed_bare_face": "each element's outermost atom lies at a depth of 0.0 Å for Ni and 1.4 Å for C", "note": "The lattice lengths are the unstrained crystal's, and the bare levels the strained film's.", "bare_work_function_eV": 4.36}, "fit": "2 cells of Ni₃C(10-14) on 3 of InBr(010), with [1-210] along [001], in 61.3 Å² and 128 atoms; the film is strained by −0.2% and −0.2% in the plane and +0.4% along its normal", "values": {"electron_barrier_eV": 0.68, "hole_barrier_eV": 0.62, "work_of_separation_J_per_m2": 1.85, "shortest_distance_across_A": 2.4, "interface_dipole_eV": 0.52}, "standard_errors": {}, "definitions": {"electron_barrier_eV": "The substrate's conduction edge less the Fermi level.", "hole_barrier_eV": "The Fermi level less the substrate's valence edge.", "work_of_separation_J_per_m2": "The energy to part the interface into two relaxed slabs, with the film still strained.", "shortest_distance_across_A": "The shortest distance between an atom of the substrate and one of the film.", "interface_dipole_eV": "How far joining raises the film's levels against the substrate's, from where a common vacuum level puts them."}, "search": ["the learned potential PET-MAD, with D3's dispersion, relaxed 30 placings of 3 pairs of endings, and has a work of separation of 1.92 J/m² for this one", "InBr ends, before relaxing and in one cell of its face, in In, Br at 0.6 Å, Br at 3.0 Å", "Ni₃C ends, before relaxing and in one cell of its face, in Ni₂, Ni₂ at 0.9 Å, Ni₂C₂ at 1.7 Å, Ni₂ at 2.5 Å"], "other_endings": ["in the same DFT with Ni₃C ending in Ni₂, Ni₂C₂ at 0.8 Å, Ni₂ at 1.6 Å, Ni₂ at 2.5 Å, which ranks 0.54 J/m² behind: electron barrier 0.81 eV, hole barrier 0.50 eV, dipole +0.82 eV and work of separation 1.11 J/m², with a bare work function of 4.79 eV for Ni₃C and Ni–In nearest across (its joined cell's furthest atom, of In, moved 1.14 Å)", "in the same DFT with Ni₃C ending in Ni₂C₂, Ni₂ at 0.8 Å, Ni₂ at 1.7 Å, Ni₂C₂ at 2.5 Å, which ranks 0.80 J/m² behind: electron barrier 1.14 eV, hole barrier 0.16 eV, dipole +1.16 eV and work of separation 1.04 J/m², with a bare work function of 5.47 eV for Ni₃C and C–In nearest across (its joined cell's furthest atom, of In, moved 2.35 Å; less sure, for charge in r²SCAN's own bands, a rearranged joined cell and the start of a reaction or of mixing)"], "bonding": "shortest distance across 2.40 Å (Ni–Br, the film's atom first); contacts within 1.17 times their covalent radii and 0.7 Å of both atoms' shortest: Ni–Br 6.5 per nm² at 2.40–2.53 Å, Ni–In 29.4 per nm² at 2.51–2.83 Å", "structure": {"cell_A": [[0.0, 4.54, 0.0], [-13.497, 0.0, 0.0], [0.0, 0.0, 50.4]], "symbols": "In Br Br In In Br Br In In Br Br In In Br Br In In Br Br In In Br Br In In Br Br In In Br Br In In Br Br In In Br Br In In Br Br In In Br Br In Ni Ni C C Ni Ni Ni Ni Ni Ni C C Ni Ni Ni Ni Ni Ni C C Ni Ni Ni Ni Ni Ni C C Ni Ni Ni Ni Ni Ni C C Ni Ni Ni Ni Ni Ni C C Ni Ni Ni Ni Ni Ni C C Ni Ni Ni Ni Ni Ni C C Ni Ni Ni Ni Ni Ni C C Ni Ni Ni Ni Ni Ni C C Ni Ni Ni Ni", "substrate_atoms": 48, "positions_from_the_learned_potential_A": [[-4.5, 3.4, 7.62], [-6.75, 1.14, 8.2], [-9.0, 3.41, 10.61], [-6.75, 1.14, 11.19], [-6.75, 3.4, 13.76], [-9.0, 1.14, 14.35], [-6.75, 3.4, 16.74], [-9.0, 1.14, 17.34], [-4.5, 3.4, 19.87], [-6.75, 1.14, 20.46], [-9.0, 3.4, 22.85], [-6.75, 1.14, 23.45], [-6.27, 3.4, 25.86], [-8.91, 1.12, 26.29], [-7.03, 3.6, 28.76], [-9.71, 0.42, 30.48], [-13.5, 3.4, 7.62], [-2.25, 1.14, 8.2], [-4.5, 3.41, 10.61], [-2.25, 1.14, 11.19], [-2.25, 3.4, 13.76], [-4.5, 1.14, 14.35], [-2.25, 3.4, 16.74], [-4.5, 1.14, 17.34], [-0.0, 3.4, 19.87], [-2.25, 1.14, 20.46], [-4.5, 3.4, 22.85], [-2.25, 1.14, 23.45], [-2.0, 3.35, 26.46], [-4.4, 1.2, 26.73], [-2.56, 3.47, 29.53], [-6.13, 1.69, 30.45], [-9.0, 3.4, 7.62], [-11.25, 1.14, 8.2], [-13.5, 3.41, 10.61], [-11.25, 1.14, 11.19], [-11.25, 3.4, 13.76], [-13.5, 1.14, 14.35], [-11.25, 3.4, 16.74], [-13.5, 1.14, 17.34], [-9.0, 3.4, 19.87], [-11.25, 1.14, 20.46], [-13.5, 3.4, 22.85], [-11.25, 1.14, 23.45], [-10.85, 3.39, 25.83], [-0.03, 1.22, 27.52], [-10.79, 3.21, 28.77], [-13.26, 1.5, 30.33], [-1.24, 3.92, 42.65], [-11.37, 2.59, 42.65], [-2.96, 3.31, 42.78], [-13.08, 3.2, 42.78], [-0.28, 1.71, 42.0], [-3.66, 0.26, 41.99], [-2.59, 2.49, 41.18], [-12.71, 4.02, 41.18], [-11.73, 1.78, 40.29], [-1.6, 0.19, 40.29], [-13.41, 0.98, 40.32], [-3.29, 0.98, 40.32], [-3.99, 3.99, 39.52], [-0.61, 2.52, 39.52], [-13.05, 0.25, 38.65], [-2.93, 1.72, 38.65], [-1.94, 4.04, 37.85], [-12.07, 2.46, 37.85], [-3.63, 3.25, 37.85], [-0.25, 3.25, 37.84], [-0.95, 1.72, 37.03], [-4.31, 0.24, 37.03], [-3.27, 2.52, 36.18], [-13.37, 3.99, 36.18], [-12.4, 1.76, 35.36], [-2.28, 0.2, 35.41], [-0.58, 0.96, 35.37], [-3.97, 0.99, 35.37], [-11.4, 3.98, 34.55], [-1.28, 2.51, 34.61], [-0.26, 0.18, 33.7], [-3.62, 1.76, 33.72], [-2.62, 4.07, 33.02], [-12.79, 2.44, 32.9], [-4.28, 3.29, 32.85], [-1.0, 3.19, 32.89], [-1.65, 1.62, 32.19], [-11.85, 0.22, 32.1], [-3.8, 2.45, 31.31], [-0.84, 3.84, 31.18], [-7.99, 3.92, 42.65], [-4.62, 2.59, 42.65], [-9.71, 3.31, 42.78], [-6.33, 3.2, 42.78], [-7.03, 1.71, 42.0], [-10.41, 0.26, 41.99], [-9.34, 2.49, 41.18], [-5.96, 4.02, 41.18], [-4.98, 1.78, 40.29], [-8.35, 0.19, 40.29], [-6.66, 0.98, 40.32], [-10.04, 0.98, 40.32], [-10.74, 3.99, 39.52], [-7.36, 2.52, 39.52], [-6.3, 0.25, 38.65], [-9.68, 1.72, 38.65], [-8.68, 4.04, 37.85], [-5.32, 2.46, 37.85], [-10.38, 3.25, 37.85], [-7.0, 3.25, 37.84], [-7.7, 1.72, 37.03], [-11.06, 0.24, 37.03], [-10.02, 2.51, 36.17], [-6.65, 4.0, 36.17], [-5.66, 1.78, 35.38], [-9.03, 0.21, 35.36], [-7.35, 1.0, 35.36], [-10.71, 0.98, 35.34], [-4.66, 4.0, 34.58], [-8.03, 2.54, 34.55], [-6.99, 0.28, 33.68], [-10.39, 1.71, 33.65], [-9.41, 4.03, 32.9], [-5.99, 2.53, 32.92], [-11.11, 3.24, 32.84], [-7.69, 3.31, 32.86], [-8.33, 1.78, 32.09], [-4.94, 0.3, 32.17], [-10.92, 2.54, 31.14], [-7.36, 4.07, 31.2]], "relaxed_positions_A": [[-4.5, 3.4, 7.62], [-6.75, 1.14, 8.2], [-9.0, 3.41, 10.61], [-6.75, 1.14, 11.19], [-6.75, 3.4, 13.76], [-9.0, 1.14, 14.35], [-6.75, 3.4, 16.74], [-9.0, 1.14, 17.34], [-4.5, 3.4, 19.87], [-6.75, 1.14, 20.46], [-9.0, 3.4, 22.85], [-6.75, 1.14, 23.45], [-6.26, 3.42, 25.83], [-8.89, 1.11, 26.29], [-7.08, 3.5, 28.75], [-9.72, 0.48, 30.49], [-13.5, 3.4, 7.62], [-2.25, 1.14, 8.2], [-4.5, 3.41, 10.61], [-2.25, 1.14, 11.19], [-2.25, 3.4, 13.76], [-4.5, 1.14, 14.35], [-2.25, 3.4, 16.74], [-4.5, 1.14, 17.34], [0.0, 3.4, 19.87], [-2.25, 1.14, 20.46], [-4.5, 3.4, 22.85], [-2.25, 1.14, 23.45], [-1.98, 3.32, 26.47], [-4.4, 1.19, 26.73], [-2.59, 3.53, 29.45], [-6.08, 1.66, 30.42], [-9.0, 3.4, 7.62], [-11.25, 1.14, 8.2], [-13.5, 3.41, 10.61], [-11.25, 1.14, 11.19], [-11.25, 3.4, 13.76], [-13.5, 1.14, 14.35], [-11.25, 3.4, 16.74], [-13.5, 1.14, 17.34], [-9.0, 3.4, 19.87], [-11.25, 1.14, 20.46], [-13.5, 3.4, 22.85], [-11.25, 1.14, 23.45], [-10.79, 3.39, 25.81], [-0.04, 1.19, 27.58], [-10.8, 3.27, 28.76], [-13.3, 1.47, 30.36], [-1.25, 3.93, 42.65], [-11.37, 2.59, 42.65], [-2.96, 3.31, 42.78], [-13.08, 3.21, 42.78], [-0.29, 1.71, 42.0], [-3.66, 0.26, 41.99], [-2.59, 2.49, 41.18], [-12.72, 4.03, 41.18], [-11.73, 1.78, 40.29], [-1.61, 0.2, 40.29], [-13.42, 0.99, 40.32], [-3.29, 0.99, 40.32], [-4.0, 4.0, 39.52], [-0.62, 2.52, 39.52], [-13.06, 0.25, 38.65], [-2.93, 1.73, 38.65], [-1.94, 4.05, 37.85], [-12.07, 2.47, 37.85], [-3.63, 3.26, 37.85], [-0.26, 3.26, 37.85], [-0.95, 1.73, 37.04], [-4.32, 0.24, 37.03], [-3.27, 2.52, 36.18], [-13.37, 3.99, 36.18], [-12.4, 1.76, 35.36], [-2.28, 0.21, 35.42], [-0.58, 0.96, 35.36], [-3.98, 0.99, 35.37], [-11.39, 3.97, 34.56], [-1.26, 2.53, 34.63], [-0.25, 0.18, 33.7], [-3.63, 1.76, 33.72], [-2.63, 4.06, 33.06], [-12.79, 2.45, 32.9], [-4.29, 3.3, 32.85], [-1.0, 3.18, 32.91], [-1.67, 1.61, 32.23], [-11.8, 0.27, 32.12], [-3.75, 2.52, 31.3], [-0.96, 3.81, 31.19], [-8.0, 3.93, 42.65], [-4.62, 2.59, 42.65], [-9.71, 3.31, 42.78], [-6.34, 3.21, 42.78], [-7.03, 1.71, 42.0], [-10.41, 0.26, 41.99], [-9.34, 2.49, 41.18], [-5.97, 4.03, 41.18], [-4.98, 1.78, 40.29], [-8.36, 0.2, 40.29], [-6.67, 0.99, 40.32], [-10.04, 0.99, 40.32], [-10.74, 4.0, 39.52], [-7.37, 2.52, 39.52], [-6.31, 0.25, 38.65], [-9.68, 1.73, 38.65], [-8.69, 4.05, 37.85], [-5.32, 2.47, 37.85], [-10.38, 3.26, 37.85], [-7.01, 3.26, 37.85], [-7.7, 1.73, 37.04], [-11.07, 0.24, 37.03], [-10.02, 2.52, 36.16], [-6.65, 4.01, 36.17], [-5.67, 1.78, 35.37], [-9.03, 0.21, 35.35], [-7.35, 1.0, 35.35], [-10.72, 0.99, 35.33], [-4.66, 3.99, 34.59], [-8.03, 2.55, 34.56], [-6.98, 0.27, 33.68], [-10.38, 1.73, 33.64], [-9.4, 4.01, 32.88], [-5.97, 2.53, 32.9], [-11.12, 3.26, 32.84], [-7.68, 3.29, 32.86], [-8.28, 1.74, 32.11], [-4.91, 0.32, 32.18], [-11.0, 2.59, 31.12], [-7.37, 4.05, 31.2]], "largest_force_eV_per_A": 0.02}, "notes_on_the_results": {"warnings": ["The joined cell has rearranged, moving an atom of In in InBr by 1.9 Å, and another search could end elsewhere.", "The crystals have begun to react or mix, and the values include that. These atoms have lost at least half of their shortest bonds to their own crystal, and are bonded to the other: 1 In of InBr (from Br to Ni)."]}, "run_times": ["structure search with the learned potential PET-MAD and D3 (128 atoms): 277 s on 16 vCPUs (AMD EPYC).", "r²SCAN+rVV10 potentials and edges of a bulk crystal in our DFT code (4 atoms): 7 s on 16 vCPUs (AMD EPYC).", "HSE06 band edges of a bulk crystal in our DFT code (4 atoms): 8 s on 16 vCPUs (AMD EPYC).", "r²SCAN+rVV10 relaxation of a slab in our DFT code, 7 runs (48 to 128 atoms): 73 to 565 s each on 16 vCPUs (Intel Xeon).", "r²SCAN+rVV10 single point of a slab in our DFT code, 3 runs (128 atoms): 217 to 369 s each on 60 vCPUs (Intel Xeon).", "r²SCAN+rVV10 single point of a slab in our DFT code, 4 runs (48 to 80 atoms): 74 to 229 s each on 16 vCPUs (Intel Xeon)."]}